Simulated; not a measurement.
{"subject": "Diffusion of B along the Σ17 (530)[001] symmetric tilt boundary of Mo (bcc)", "series": ["Solutes and the host's own atoms diffusing along the Σ17 (530)[001] symmetric tilt boundary of Mo (bcc), in which the moving element changes", "Diffusion of B along grain boundaries of Mo (bcc), in which the boundary changes", "Diffusion of B along the Σ17 (530)[001] symmetric tilt boundary of metals, in which the host changes"], "method": "Plane-wave PAW r²SCAN, at a cutoff of 450 eV, with no spin–orbit coupling, zero-point energy, tunnelling or entropy. The periodic cell has 144 sites and one defect, 9.5 Å from its images. Its size is fixed, as are the atoms at its second boundary, 13.2 Å away. The perfect crystal's cell has 128 sites, and meshes that are about as dense. A learned potential proposed the defect's forms and the hops between them, some of several atoms at once, within about 4.5 Å of the boundary. An optimiser of ours then relaxed on r²SCAN's forces the forms that might be lowest, and the forms and saddles of the lowest routes, aiming at 0.03 eV/Å, on 4 k-points and with a Gaussian smearing of 0.25 eV. Those runs had no spin. Hops in which atoms pass from site to site in a ring round the cell were left out. Each relaxed hop was traced from end to end, in steps that move no atom by more than about 1 Å, so a short one may have no points but its ends and its top. No frequencies were calculated. Each energy is a single point on 25 k-points, with a search for lower electronic states, extrapolated from a smearing of 0.15 eV. There the program solves a few k-points and interpolates to the rest, and the search's trials take a coarser mesh. The other methods are such single points on r²SCAN's deciding structures, on 25 k-points, scaled to their own volume of Mo: PBEsol (300 eV, lengths × 0.9932) and RPBE (300 eV, lengths × 1.008). Lengths, charges and moments are r²SCAN's. A route is a chain of hops that carries B on without end, at least partly along the named direction, and its migration barrier is its highest point over that defect's lowest form. Each activation energy counts from the lowest state in its own cell, so where the boundary binds the mover it can have a higher one than the crystal and still carry more. An activation energy adds the cost of forming that defect from the lowest state of B in the same cell, with the host's atoms taken from or given to the perfect crystal. B was made to travel only as an interstitial.", "known_errors": "In random cases without a gap, a second search, twice as hard and on another potential, changed the easiest direction's value by 0.03 eV on average (2% of the mean value), and by over 0.1 eV in 4 of 32, and the other direction's by 0.02 eV on average (1% of the mean value), and by over 0.1 eV in 3 of 32. In tests, mostly of metals' grain boundaries, a new search in a cell of about twice the area changed the easiest direction's value by 0.15 eV on average (8% of the mean value), and by over 0.1 eV in 7 of 12, and the other direction's by 0.13 eV on average (6% of the mean value), and by over 0.1 eV in 3 of 11. One ordered boundary or interface at 0 K isn't a real one, which is more disordered and has many routes.", "lab_check": "This sort missed its lab check, of activation energies in metals. Differences between guests in one metal were off by 0.41 eV, or 148% of their measured size. Differences between metals' self-diffusion were off by 0.50 eV, or 54% of their measured size. Most guests' measurements are of the triple product, which includes segregation, and were compared with the route's top over the guest in the perfect crystal. The median of three of our higher-energy boundaries stood for a polycrystal. Each was taken in its easiest direction, though a real polycrystal needs the harder ones too.", "clean_boundary": {"method": "r²SCAN", "crystal": "bcc", "sigma": 17, "disorientation_deg": 28.07, "energy_J_m2": 2.053, "excess_volume_A": 0.22, "work_of_separation_J_m2": 4.55, "roomiest_hole_radius_A": 2.0, "roomiest_hole_radius_in_the_bulk_A": 1.76, "repeat_in_coincidence_cells": 1, "found_by": "A search of 2,924 trials on interatomic potentials, ranked by the learned PET-MAD, varied the grains' slide, the boundary's number of atoms and its repeat, at the crystal's composition. r²SCAN relaxed the lowest candidates, and this is the lowest of those that ended soundly, or the simplest that ties with it."}, "in_the_perfect_crystal": [{"defect": "B on a site", "searched": {"PET-MAD": {"starts": 5, "forms": 1}, "r²SCAN": {"forms": 1}}, "forms": [{"form": "A", "B": {"neighbours_A": {"Mo": [2.45, 2.46, 2.46, 2.47, 2.63]}, "next_atom_beyond_those_A": 3.0, "Voronoi_volume_A3": 14.9, "from_the_nearest_Mo_site_A": 0.48, "Bader_charge_e": -0.77}, "over_the_lowest_form_eV": {"r²SCAN": 0.0}}], "lowest_form_over_the_lowest_state_of_B_here_eV": {"r²SCAN": 0.35, "PBEsol": 0.19, "RPBE": 0.39}}, {"defect": "B as an interstitial", "searched": {"PET-MAD": {"starts": 18, "forms": 2, "paths": 10}, "r²SCAN": {"forms": 1, "paths": 1}}, "forms": [{"form": "A", "B": {"neighbours_A": {"Mo": [1.98, 1.98, 2.2, 2.2, 2.21, 2.21]}, "next_atom_beyond_those_A": 3.53, "Voronoi_volume_A3": 9.6, "Bader_charge_e": -1.09}, "over_the_lowest_form_eV": {"r²SCAN": 0.0}}], "lowest_form_over_the_lowest_state_of_B_here_eV": {"r²SCAN": 0.0, "PBEsol": 0.0, "RPBE": 0.0}, "main_hops": [{"hop": 1, "between_forms": ["A", "A"], "atoms_that_move_A": [["B", 1.58]], "B_at_the_top": {"neighbours_A": {"Mo": [2.04, 2.04, 2.04, 2.04]}, "next_atom_beyond_those_A": 2.77, "Voronoi_volume_A3": 10.5, "Bader_charge_e": -0.88}, "top_over_its_two_ends_eV": {"r²SCAN": [1.28, 1.28]}, "top_over_the_lowest_form_eV": {"r²SCAN": 1.28}}], "lowest_route_in_any_direction": {"hops_in_a_repeat": 2, "repeat_A": 3.15, "highest_hop": 1, "migration_barrier_eV": {"r²SCAN": 1.28, "PBEsol": 1.24, "RPBE": 1.2}}}], "at_the_boundary": [{"defect": "B on a site", "searched": {"PET-MAD": {"starts": 24, "forms": 8}, "r²SCAN": {"forms": 3}}, "forms": [{"form": "A", "B": {"height_A": 1.84, "neighbours_A": {"Mo": [2.26, 2.26, 2.4, 2.48, 2.5, 2.59, 2.66, 2.79]}, "next_atom_beyond_those_A": 3.08, "Voronoi_volume_A3": 12.9, "from_the_nearest_Mo_site_A": 0.73, "Bader_charge_e": -0.95}, "over_the_lowest_form_eV": {"r²SCAN": 0.0}}, {"form": "B", "B": {"height_A": 1.03, "neighbours_A": {"Mo": [2.3, 2.3, 2.32, 2.4, 2.4, 2.49, 2.65, 2.85]}, "next_atom_beyond_those_A": 3.37, "Voronoi_volume_A3": 13.0, "from_the_nearest_Mo_site_A": 0.71, "Bader_charge_e": -0.98}, "over_the_lowest_form_eV": {"r²SCAN": 0.08}}], "lowest_form_over_the_lowest_state_of_B_here_eV": {"r²SCAN": 1.68, "PBEsol": 1.59, "RPBE": 1.56}}, {"defect": "B as an interstitial", "searched": {"PET-MAD": {"starts": 118, "forms": 22, "paths": 216}, "r²SCAN": {"forms": 4, "paths": 4, "further_tops_looked_at": 17}}, "forms": [{"form": "A", "B": {"height_A": 0.53, "neighbours_A": {"Mo": [2.19, 2.21, 2.26, 2.27, 2.4, 2.44, 2.55, 2.57]}, "next_atom_beyond_those_A": 3.35, "Voronoi_volume_A3": 11.0, "Bader_charge_e": -1.07}, "over_the_lowest_form_eV": {"r²SCAN": 0.0}}, {"form": "B", "B": {"height_A": 0.57, "neighbours_A": {"Mo": [2.07, 2.15, 2.15, 2.16, 2.23, 2.38]}, "next_atom_beyond_those_A": 3.15, "Voronoi_volume_A3": 10.9, "Bader_charge_e": -1.04}, "over_the_lowest_form_eV": {"r²SCAN": 1.69}}, {"form": "C", "B": {"height_A": 0.13, "neighbours_A": {"Mo": [2.08, 2.1, 2.21, 2.25, 2.32, 2.55, 2.59]}, "next_atom_beyond_those_A": 2.72, "Voronoi_volume_A3": 10.7, "Bader_charge_e": -0.96}, "host_atoms_well_off_their_sites": 1, "over_the_lowest_form_eV": {"r²SCAN": 2.7}}], "lowest_form_over_the_lowest_state_of_B_here_eV": {"r²SCAN": 0.0, "PBEsol": 0.0, "RPBE": 0.0}, "main_hops": [{"hop": 1, "between_forms": ["A", "B"], "atoms_that_move_A": [["B", 1.84]], "B_at_the_top": {"height_A": 0.57, "neighbours_A": {"Mo": [2.07, 2.12, 2.14, 2.16, 2.24, 2.33]}, "next_atom_beyond_those_A": 3.21, "Voronoi_volume_A3": 10.8, "Bader_charge_e": -1.06}, "top": "A saddle that converged only to 0.15 eV/Å.", "top_over_its_two_ends_eV": {"r²SCAN": [1.69, 0.01]}, "top_over_the_lowest_form_eV": {"r²SCAN": 1.69}}, {"hop": 2, "between_forms": ["A", "A"], "atoms_that_move_A": [["B", 3.15]], "B_at_the_top": {"height_A": 0.62, "neighbours_A": {"Mo": [2.2, 2.28, 2.29, 2.32, 2.36]}, "next_atom_beyond_those_A": 2.72, "Voronoi_volume_A3": 12.9, "Bader_charge_e": -0.95}, "top_over_its_two_ends_eV": {"r²SCAN": [2.58, 2.58]}, "top_over_the_lowest_form_eV": {"r²SCAN": 2.58}}, {"hop": 3, "between_forms": ["A", "C"], "atoms_that_move_A": [["B", 1.96], ["Mo", 0.94], ["Mo", 0.91]], "B_at_the_top": {"height_A": 0.13, "neighbours_A": {"Mo": [2.08, 2.1, 2.21, 2.25, 2.32, 2.55, 2.59]}, "next_atom_beyond_those_A": 2.72, "Voronoi_volume_A3": 10.7, "Bader_charge_e": -0.96}, "top": "Its higher end, as no barrier was found between the two.", "top_over_its_two_ends_eV": {"r²SCAN": [2.7, 0.0]}, "top_over_the_lowest_form_eV": {"r²SCAN": 2.7}}, {"hop": 4, "between_forms": ["C", "B"], "atoms_that_move_A": [["B", 1.49], ["Mo", 1.06]], "B_at_the_top": {"height_A": 0.13, "neighbours_A": {"Mo": [2.08, 2.1, 2.21, 2.25, 2.32, 2.55, 2.59]}, "next_atom_beyond_those_A": 2.72, "Voronoi_volume_A3": 10.7, "Bader_charge_e": -0.96}, "top": "Its higher end, as no barrier was found between the two.", "top_over_its_two_ends_eV": {"r²SCAN": [0.0, 1.01]}, "top_over_the_lowest_form_eV": {"r²SCAN": 2.7}}], "lowest_route_along_[001]": {"hops_in_a_repeat": 1, "repeat_A": {"[001]": 3.15, "[3-50]": 0.0}, "highest_hop": 2, "migration_barrier_eV": {"r²SCAN": 2.58, "PBEsol": 2.5, "RPBE": 2.37}}, "lowest_route_along_[3-50]": {"hops_in_a_repeat": 6, "repeat_A": {"[001]": 1.58, "[3-50]": 9.19}, "highest_hop": 4, "migration_barrier_eV": {"r²SCAN": 2.7, "PBEsol": 2.62, "RPBE": 2.44}}}], "result": {"in the perfect crystal": {"carried_in_r²SCAN_by": "B as an interstitial", "activation_energy_eV": {"r²SCAN": 1.28, "PBEsol": 1.24, "RPBE": 1.2}}, "along [001]": {"carried_in_r²SCAN_by": "B as an interstitial", "activation_energy_eV": {"r²SCAN": 2.58, "PBEsol": 2.5, "RPBE": 2.37}}, "along [3-50]": {"carried_in_r²SCAN_by": "B as an interstitial", "activation_energy_eV": {"r²SCAN": 2.7, "PBEsol": 2.62, "RPBE": 2.44}}, "segregation_energy_eV_negative_if_bound": {"r²SCAN": -3.23, "PBEsol": -3.19, "RPBE": -2.95}, "easiest_top_over_the_lowest_state_in_the_perfect_crystal_eV": {"r²SCAN": -0.65, "PBEsol": -0.7, "RPBE": -0.59}, "easiest_direction_less_the_perfect_crystal_eV": {"r²SCAN": 1.29, "PBEsol": 1.26, "RPBE": 1.17}, "agreement": "The methods agree on the sign. In r²SCAN, PBEsol and RPBE the activation energy is higher along the boundary. They span 0.12 eV, or 9% of the largest.", "with_the_segregation_energy_counted": {"about": "That difference plus the segregation energy is the change in the activation energy of the flux of B, while it's dilute and in equilibrium with the perfect crystal. A strongly bound one soon fills its sites, and then gains less.", "easiest_direction_less_the_perfect_crystal_eV": {"r²SCAN": -1.94, "PBEsol": -1.93, "RPBE": -1.79}, "agreement": "The methods agree on the sign. In r²SCAN, PBEsol and RPBE that flux has a lower activation energy along the boundary. They span 0.15 eV, or 8% of the largest."}, "log10_rates": {"about": "The common logarithm of (kT/h) exp(−E/kT), per second, with that activation energy as E. The prefactor is assumed, and entropies and correlation are left out, so it may be off by a few powers of ten.", "at_100_C": {"easiest direction": {"r²SCAN": -22.0, "PBEsol": -20.9, "RPBE": -19.1, "spread": 2.9}, "perfect crystal": {"r²SCAN": -4.4, "PBEsol": -3.9, "RPBE": -3.3, "spread": 1.1}}, "at_400_C": {"easiest direction": {"r²SCAN": -6.2, "PBEsol": -5.6, "RPBE": -4.6, "spread": 1.6}, "perfect crystal": {"r²SCAN": 3.6, "PBEsol": 3.9, "RPBE": 4.2, "spread": 0.6}}}}, "structures": {"of": "B as an interstitial, at the boundary, relaxed in r²SCAN", "cell_A": [[9.4523, 0.0, 0.0], [4.7262, 9.186, 0.0], [0.0, 0.0, 26.3686]], "boundary_at_z_A": 13.18, "symbols": "Mo Mo Mo Mo Mo Mo Mo Mo Mo Mo Mo Mo Mo Mo Mo Mo Mo Mo Mo Mo Mo Mo Mo Mo Mo Mo Mo Mo Mo Mo Mo Mo Mo Mo Mo Mo Mo Mo Mo Mo Mo Mo Mo Mo Mo Mo Mo Mo Mo Mo Mo Mo Mo Mo Mo Mo Mo Mo Mo Mo Mo Mo Mo Mo Mo Mo Mo Mo Mo Mo Mo Mo Mo Mo Mo Mo Mo Mo Mo Mo Mo Mo Mo Mo Mo Mo Mo Mo Mo Mo Mo Mo Mo Mo Mo Mo Mo Mo Mo Mo Mo Mo Mo Mo Mo Mo Mo Mo Mo Mo Mo Mo Mo Mo Mo Mo Mo Mo Mo Mo Mo Mo Mo Mo Mo Mo Mo Mo Mo Mo Mo Mo Mo Mo Mo Mo Mo Mo Mo Mo Mo Mo Mo Mo B", "lowest_form_A": [[0.13, 4.9, 0.52], [1.66, 7.1, 0.65], [2.12, 0.15, 1.61], [0.5, 2.29, 1.95], [-0.29, 6.89, 24.42], [1.33, 4.75, 24.76], [2.45, 2.51, 25.72], [0.92, 0.31, 25.84], [3.28, 4.9, 0.52], [4.81, 7.1, 0.65], [5.27, 0.15, 1.61], [3.65, 2.29, 1.95], [2.86, 6.89, 24.42], [4.48, 4.75, 24.76], [5.6, 2.51, 25.72], [4.07, 0.31, 25.84], [6.44, 4.9, 0.52], [7.96, 7.1, 0.65], [8.42, 0.15, 1.61], [6.8, 2.29, 1.95], [6.01, 6.89, 24.42], [7.63, 4.75, 24.76], [8.75, 2.51, 25.72], [7.22, 0.31, 25.84], [1.91, 4.43, 2.58], [0.35, 6.62, 3.04], [-1.14, 8.74, 3.64], [2.01, 1.75, 4.17], [0.41, 3.89, 4.69], [1.99, 6.05, 5.23], [0.42, 8.2, 5.78], [0.43, 1.17, 6.3], [2.0, 3.34, 6.86], [0.42, 5.49, 7.39], [-1.13, 7.64, 7.93], [2.03, 0.61, 8.44], [0.41, 2.76, 9.0], [1.98, 4.97, 9.52], [0.51, 7.07, 10.13], [0.55, 0.04, 10.56], [1.97, 2.24, 11.11], [0.25, 4.39, 11.56], [-0.82, 6.61, 12.54], [0.76, 8.86, 12.65], [1.34, 4.31, 13.73], [-0.4, 2.16, 14.22], [-0.57, 9.11, 14.73], [1.06, 6.95, 15.14], [-0.4, 4.84, 15.8], [1.17, 2.62, 16.3], [2.69, 0.47, 16.82], [-0.46, 7.49, 17.36], [1.15, 5.33, 17.9], [-0.43, 3.16, 18.44], [1.14, 0.99, 18.99], [1.15, 8.02, 19.51], [-0.42, 5.86, 20.06], [1.16, 3.68, 20.59], [2.73, 1.52, 21.15], [-0.42, 8.54, 21.68], [1.19, 6.39, 22.2], [-0.38, 4.19, 22.72], [1.11, 2.06, 23.34], [1.1, 9.05, 23.79], [5.06, 4.43, 2.58], [3.5, 6.62, 3.04], [2.01, 8.74, 3.64], [5.16, 1.75, 4.17], [3.56, 3.89, 4.69], [5.14, 6.05, 5.22], [3.57, 8.2, 5.78], [3.58, 1.17, 6.3], [5.15, 3.33, 6.87], [3.58, 5.49, 7.38], [2.02, 7.64, 7.93], [5.18, 0.62, 8.48], [3.58, 2.76, 8.99], [5.12, 4.96, 9.54], [3.65, 7.06, 10.14], [3.7, 0.05, 10.56], [5.04, 2.22, 11.28], [3.41, 4.39, 11.57], [2.32, 6.63, 12.63], [3.92, 8.76, 12.66], [4.49, 4.27, 13.74], [2.77, 2.12, 13.96], [2.58, 9.12, 14.75], [4.21, 6.94, 15.15], [2.76, 4.81, 15.77], [4.31, 2.6, 16.26], [5.84, 0.47, 16.82], [2.7, 7.48, 17.36], [4.3, 5.32, 17.9], [2.73, 3.16, 18.44], [4.29, 0.99, 18.99], [4.3, 8.01, 19.52], [2.73, 5.86, 20.06], [4.31, 3.68, 20.59], [5.88, 1.52, 21.15], [2.73, 8.54, 21.68], [4.34, 6.39, 22.2], [2.77, 4.19, 22.72], [4.26, 2.06, 23.33], [4.25, 9.05, 23.79], [8.21, 4.43, 2.58], [6.65, 6.62, 3.04], [5.16, 8.74, 3.64], [8.31, 1.75, 4.17], [6.71, 3.89, 4.7], [8.29, 6.05, 5.23], [6.72, 8.19, 5.77], [6.73, 1.17, 6.31], [8.3, 3.33, 6.87], [6.73, 5.49, 7.39], [5.17, 7.64, 7.93], [8.32, 0.62, 8.48], [6.72, 2.74, 9.02], [8.28, 4.95, 9.54], [6.8, 7.06, 10.12], [6.85, 0.06, 10.58], [8.27, 2.19, 11.33], [6.56, 4.35, 11.56], [5.48, 6.59, 12.6], [7.07, 8.74, 12.63], [7.64, 4.32, 13.74], [6.01, 2.14, 13.98], [5.73, 9.12, 14.73], [7.36, 6.95, 15.15], [5.91, 4.82, 15.78], [7.45, 2.62, 16.32], [8.99, 0.46, 16.86], [5.85, 7.49, 17.36], [7.45, 5.33, 17.9], [5.87, 3.16, 18.44], [7.44, 0.99, 19.0], [7.45, 8.02, 19.51], [5.88, 5.86, 20.06], [7.46, 3.68, 20.59], [9.03, 1.52, 21.15], [5.88, 8.54, 21.68], [7.49, 6.39, 22.2], [5.93, 4.19, 22.73], [7.41, 2.06, 23.34], [7.4, 9.05, 23.79], [0.79, 1.19, 12.65]], "top_of_the_easiest_route_A": [[0.13, 4.9, 0.52], [1.66, 7.1, 0.65], [2.12, 0.15, 1.61], [0.5, 2.29, 1.95], [-0.29, 6.89, 24.42], [1.33, 4.75, 24.76], [2.45, 2.51, 25.72], [0.92, 0.31, 25.84], [3.28, 4.9, 0.52], [4.81, 7.1, 0.65], [5.27, 0.15, 1.61], [3.65, 2.29, 1.95], [2.86, 6.89, 24.42], [4.48, 4.75, 24.76], [5.6, 2.51, 25.72], [4.07, 0.31, 25.84], [6.44, 4.9, 0.52], [7.96, 7.1, 0.65], [8.42, 0.15, 1.61], [6.8, 2.29, 1.95], [6.01, 6.89, 24.42], [7.63, 4.75, 24.76], [8.75, 2.51, 25.72], [7.22, 0.31, 25.84], [1.88, 4.44, 2.58], [0.31, 6.64, 3.03], [-1.18, 8.76, 3.64], [1.97, 1.77, 4.17], [0.36, 3.92, 4.69], [1.92, 6.08, 5.22], [0.35, 8.24, 5.78], [0.35, 1.21, 6.31], [1.91, 3.37, 6.85], [0.32, 5.53, 7.37], [-1.24, 7.68, 7.94], [1.92, 0.67, 8.46], [0.3, 2.8, 8.99], [1.85, 4.99, 9.51], [0.34, 7.13, 10.08], [0.35, 0.16, 10.61], [1.83, 2.3, 11.24], [0.19, 4.38, 11.56], [-0.65, 6.62, 12.75], [0.48, 9.0, 12.61], [1.48, 4.31, 13.71], [-0.11, 2.08, 13.95], [-0.46, 9.07, 14.83], [1.2, 6.93, 15.12], [-0.25, 4.74, 15.78], [1.31, 2.57, 16.26], [2.8, 0.45, 16.86], [-0.32, 7.43, 17.4], [1.26, 5.28, 17.91], [-0.32, 3.1, 18.43], [1.23, 0.96, 18.98], [1.24, 7.98, 19.5], [-0.34, 5.81, 20.08], [1.22, 3.65, 20.59], [2.79, 1.5, 21.15], [-0.36, 8.52, 21.68], [1.24, 6.37, 22.2], [-0.34, 4.16, 22.73], [1.14, 2.05, 23.34], [1.12, 9.04, 23.79], [5.04, 4.44, 2.58], [3.46, 6.64, 3.03], [1.98, 8.76, 3.64], [5.12, 1.77, 4.17], [3.51, 3.91, 4.68], [5.08, 6.08, 5.22], [3.51, 8.23, 5.78], [3.5, 1.21, 6.3], [5.07, 3.37, 6.86], [3.48, 5.52, 7.35], [1.9, 7.69, 7.92], [5.08, 0.67, 8.49], [3.45, 2.81, 9.0], [5.0, 5.0, 9.52], [3.46, 7.13, 9.97], [3.53, 0.13, 10.56], [4.94, 2.32, 11.21], [3.31, 4.47, 11.58], [1.9, 6.69, 12.41], [4.24, 7.41, 12.44], [4.63, 4.3, 13.69], [3.08, 2.13, 13.93], [2.8, 8.97, 14.49], [4.35, 6.88, 15.26], [2.89, 4.75, 15.79], [4.46, 2.57, 16.24], [5.98, 0.43, 16.78], [2.8, 7.45, 17.34], [4.41, 5.26, 17.92], [2.83, 3.11, 18.44], [4.39, 0.96, 18.98], [4.37, 7.98, 19.51], [2.81, 5.82, 20.06], [4.38, 3.64, 20.6], [5.94, 1.49, 21.14], [2.78, 8.52, 21.68], [4.38, 6.37, 22.2], [2.81, 4.17, 22.73], [4.29, 2.04, 23.34], [4.28, 9.04, 23.79], [8.18, 4.44, 2.58], [6.62, 6.64, 3.03], [5.13, 8.76, 3.64], [8.27, 1.77, 4.17], [6.66, 3.92, 4.7], [8.22, 6.08, 5.22], [6.66, 8.23, 5.78], [6.65, 1.21, 6.31], [8.21, 3.37, 6.86], [6.64, 5.54, 7.4], [5.08, 7.7, 7.92], [8.21, 0.67, 8.47], [6.61, 2.8, 9.0], [8.16, 5.01, 9.54], [6.62, 7.14, 10.23], [6.75, 0.12, 10.65], [8.14, 2.27, 11.23], [6.46, 4.41, 11.56], [6.3, 6.43, 13.27], [6.9, 8.97, 12.62], [7.81, 4.21, 13.7], [6.2, 2.08, 13.82], [5.86, 9.05, 14.8], [7.58, 6.9, 15.37], [6.05, 4.71, 15.81], [7.6, 2.52, 16.23], [9.09, 0.42, 16.8], [5.95, 7.42, 17.41], [7.56, 5.25, 17.93], [5.98, 3.1, 18.44], [7.54, 0.96, 18.97], [7.53, 7.98, 19.53], [5.96, 5.81, 20.07], [7.53, 3.64, 20.6], [9.09, 1.49, 21.14], [5.93, 8.52, 21.68], [7.54, 6.37, 22.2], [5.96, 4.16, 22.73], [7.44, 2.05, 23.34], [7.43, 9.04, 23.8], [-0.79, 0.4, 12.57]]}, "run_times": ["search for forms and paths on the learned potential PET-MAD, 13 runs (128 to 145 atoms): 2 to 409 s each on 8 vCPUs (AMD EPYC, Intel Xeon).", "search for forms and paths on the learned potential PET-MAD (145 atoms): 2,374 s on 16 vCPUs (AMD EPYC).", "force constants on the learned potential PET-MAD, from which DFT's optimiser starts, 6 runs (144 to 145 atoms): 31 to 133 s each on 8 vCPUs (AMD EPYC, Intel Xeon).", "r²SCAN relaxations of forms, paths and saddles in the DFT code, 8 runs (144 to 145 atoms): 17 to 93 s each on one H100.", "r²SCAN single point, with a search for lower electronic states, in the DFT code, 10 runs (128 to 145 atoms): 31 to 58 s each on one H100.", "PBEsol stresses of the perfect crystal, for its lattice, in the DFT code (1 atoms): 5 s on 16 vCPUs (AMD EPYC).", "PBEsol single point, with a search for lower electronic states, in the DFT code, 7 runs (128 to 145 atoms): 21 to 34 s each on one H100.", "RPBE stresses of the perfect crystal, for its lattice, in the DFT code (1 atoms): 4 s on 16 vCPUs (AMD EPYC).", "RPBE single point, with a search for lower electronic states, in the DFT code, 7 runs (128 to 145 atoms): 15 to 31 s each on one H100.", "r²SCAN single point, with a search for lower electronic states, in the DFT code (144 atoms): 51 s on one H200.", "PBEsol single point, with a search for lower electronic states, in the DFT code (144 atoms): 20 s on one H200.", "RPBE single point, with a search for lower electronic states, in the DFT code (144 atoms): 23 s on one H200.", "r²SCAN relaxations of forms, paths and saddles in the DFT code, 3 runs (128 to 129 atoms): 441 to 855 s each on 8 vCPUs (AMD EPYC, Intel Xeon).", "r²SCAN single point, with a search for lower electronic states, in the DFT code (128 atoms): 265 s on 16 vCPUs (AMD EPYC).", "PBEsol single point, with a search for lower electronic states, in the DFT code (128 atoms): 143 s on 16 vCPUs (AMD EPYC).", "RPBE single point, with a search for lower electronic states, in the DFT code (128 atoms): 108 s on 16 vCPUs (AMD EPYC)."]}